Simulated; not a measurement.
{"formula": "Cs2SiB4S9", "space_group": "C2", "property": "Bader charges", "method": {"name": "r²SCAN+rVV10, with Bader's analysis of the density", "program": "our DFT code", "known_error": "In our tests on over 100 crystals, our DFT code's and VASP's mean charges of an element differed by 0.01 e in the median, and by about 0.3 e at most, in perchlorates, where our DFT code's match a calculation with all the electrons."}, "notes": ["Sites are numbered by element in the order of the structure's list, and are given only where an element's atoms differ by 0.05 e or more.", "A Bader charge is not an oxidation state: in a salt it's usually smaller, and in an alloy it also counts how the atoms share the space.", "Our own script averages the atoms' charges, and gives any maximum of the density on a bond between two like atoms of a non-metal or metalloid to those atoms.", "The remaining notes are on the crystal's structure and ground state.", "The gap in r²SCAN+rVV10 is typically 20 to 30% too narrow, by our tests."], "structure": {"cell": {"a": 10.95, "b": 12.652, "c": 8.09, "beta": 135.71}, "sites": [["Cs", "2a", 0, 0, 0], ["Cs", "2b", 0, 0.2618, 0.5], ["Si", "2a", 0, 0.4936, 0], ["B", "4c", 0.0674, 0.6492, 0.3944], ["B", "4c", 0.2298, 0.7922, 0.8211], ["S", "2b", 0, 0.5568, 0.5], ["S", "4c", 0.1216, 0.7275, 0.8868], ["S", "4c", 0.162, 0.4088, 0.9873], ["S", "4c", 0.185, 0.5733, 0.3318], ["S", "4c", 0.247, 0.7542, 0.6257]], "relaxed_in": "r²SCAN+rVV10", "starting_structure": "a guess, made by putting other elements into another crystal's structure, and relaxing or resizing it with learned potentials"}, "values": {"mean_charges_e": {"Cs": 0.86, "Si": 2.67, "B": 1.71, "S": -1.25}, "charges_of_unlike_sites_e": {"B1": 1.65, "B2": 1.77, "S1": -1.21, "S2": -1.21, "S3": -1.32, "S4": -1.27, "S5": -1.21}, "mean_basin_volumes_Å3": {"Cs": 40.2, "Si": 5.8, "B": 4.1, "S": 30.7}}, "ground_state": {"method": "r²SCAN+rVV10", "program": "our DFT code", "energy_above_hull_meV_per_atom": 0, "magnetic_order": "none"}, "notes_on_the_results": {"notes": ["The basins leave out 3% of the cell, where the density is under 0.001 electrons per bohr³."]}, "run_times": {"this_property": ["Our DFT code, r²SCAN+rVV10 single point with Bader charges (16 atoms, 5×5×5 k-mesh): 40 s on 16 vCPUs (Intel Xeon)."]}}